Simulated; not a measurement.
{"material": "Fm-3m LaS(100) on R-3m CuGaO₂(01-12)", "family": "metals on semiconductors and insulators", "design": {"substrate": "CuGaO2", "film": "LaS", "fit": 1}, "method": "One abrupt interface between two stoichiometric slabs in vacuum, at 0 K, with the film strained to the substrate. Indices are on the axes of each space group's standard setting. Each crystal was relaxed beforehand in r²SCAN+rVV10 in VASP. The learned potential PET-MAD ranked its faces and endings, and with D3 chose the arrangement, and but for magnetic metals and some other magnets set the film's thinning and inner displacements and each slab's far face, which DFT holds as they are. r²SCAN+rVV10 in our DFT code (PAW, 480 eV, dipole correction) relaxed up to 6 Å on each side of the interface, and the same atoms of each slab alone, for up to three pairs of endings. The values are those of the pair with the highest work of separation less the cost of its two cuts, which is the potential's less what the bare slabs gain in DFT. Band edges are those of the unstrained bulk crystals in HSE06, plus any spin–orbit shift from r²SCAN in VASP, lined up by the atoms' potentials in each slab's middle, and followed to the interface along any field there.", "check_against_measurements": {"summary": "The barriers were compared with published measurements on 249 pairs, whatever face was measured and with a pair's two barriers related by its measured gap, and were 0.45 eV off for electrons and 0.53 for holes (root mean square), with the largest misses on wide gaps. Their differences between two substrates under one metal beat predicting none, though for electrons only narrowly without the gaps of over 5 eV, but those between two metals on one substrate didn't: they were 0.44 eV off against 0.38, though 70% of those measured at 0.2 eV or more had the right sign. The works were compared with those of 62 pairs, mostly from liquid drops on ceramics or glass and then raised by 28% (the median by which the solid metals' calculated surface energies exceed their liquids' measured surface tensions), and were 0.76 J/m² too high on average, most of all on nitrides, SiC and diamond, and their differences were worse than predicting none (1.04 against 0.54 J/m²). The dipole is unchecked. Where two metals' barriers were calculated to differ by 0.65 eV or more, the measured difference was typically a third of that, so a ranking of metals is the calculation's, and may not hold in real contacts. The 25 electron barriers that were calculated at 0.6 eV or less, with 1.5 eV or more for holes, were 0.5 eV too low on average. About a fifth of the library was added after this comparison: most of its magnets, ordered alloys and semimetals, every crystal of over 24 atoms, and those with Pr, Nd or a noble gas. Eleven electron barriers with those metals, seven of them Cr's, were then 0.77 eV off, or 0.43 without Cr on BN, which was 2.2 eV too low. Three more were stopped unfinished.", "properties": {"electron barrier": {"bar": "missed, with an error in a change of substrate of 0.63 eV, against a bar of 0.40 and 1.31 for predicting no change", "least_change_taken_as_resolved": "0.65 eV"}, "hole barrier": {"bar": "missed, with an error in a change of substrate of 0.80 eV, against a bar of 0.40 and 1.71 for predicting no change", "least_change_taken_as_resolved": "0.8 eV"}}, "failed": {"a barrier's change between two metals on one substrate": "an error of 0.44 eV, against a bar of 0.40 and 0.38 for predicting no change", "work of separation": "an error in a change of 1.04 J/m², against a bar of 0.45 and 0.54 for predicting no change"}}, "warnings": ["Nothing tests how far the two crystals would react in time, or whether this interface could be grown. Other faces, endings or oxygen contents can give very different values."], "caution": "Some of these results are doubtful; see the notes after them.", "substrate": {"formula": "CuGaO2", "space_group": "R-3m", "lattice_lengths_A": [2.96, 2.96, 17.18], "face": "(01-12)", "cells_in_the_ending": 1, "outer_planes_before_relaxing": "O, CuGa at 0.5 Å, O at 1.1 Å, O at 2.5 Å", "on_the_relaxed_bare_face": "each element's outermost atom lies at a depth of 0.0 Å for O, 0.6 Å for Cu and 0.6 Å for Ga", "hse06_gap_eV": 2.44, "r2scan_rvv10_gap_without_spin_orbit_coupling_eV": 1.27, "spin_orbit_coupling_included": true, "bare_ionisation_energy_eV": 5.92, "bare_electron_affinity_eV": 3.48}, "film": {"formula": "LaS", "space_group": "Fm-3m", "lattice_lengths_A": [5.866, 5.866, 5.866], "face": "(100)", "cells_in_the_ending": 1, "outer_planes_before_relaxing": "LaS, LaS at 2.9 Å", "on_the_relaxed_bare_face": "each element's outermost atom lies at a depth of 0.0 Å for S and 0.2 Å for La", "note": "The lattice lengths are the unstrained crystal's, and the bare levels the strained film's.", "bare_work_function_eV": 1.96}, "fit": "2 cells of LaS(100) on 2 of CuGaO₂(01-12), with [010] along [2-1-10], in 35.4 Å² and 88 atoms; the film is strained by +1.9% and +0.9% in the plane and −0.4% along its normal", "values": {"electron_barrier_eV": 0.81, "hole_barrier_eV": 1.63, "work_of_separation_J_per_m2": 1.15, "shortest_distance_across_A": 2.43, "interface_dipole_eV": -2.32}, "standard_errors": {}, "definitions": {"electron_barrier_eV": "The substrate's conduction edge less the Fermi level.", "hole_barrier_eV": "The Fermi level less the substrate's valence edge.", "work_of_separation_J_per_m2": "The energy to part the interface into two relaxed slabs, with the film still strained.", "shortest_distance_across_A": "The shortest distance between an atom of the substrate and one of the film.", "interface_dipole_eV": "How far joining raises the film's levels against the substrate's, from where a common vacuum level puts them."}, "search": ["the learned potential PET-MAD, with D3's dispersion, relaxed 32 placings, and has a work of separation of 1.01 J/m² for this one", "CuGaO₂ ends, before relaxing and in one cell of its face, in O, CuGa at 0.5 Å, O at 1.1 Å, O at 2.5 Å", "LaS ends, before relaxing and in one cell of its face, in LaS, LaS at 2.9 Å"], "other_endings": [], "bonding": "shortest distance across 2.43 Å (La–O, the film's atom first); contacts within 1.17 times their covalent radii and 0.7 Å of both atoms' shortest: La–O 5.7 per nm² at 2.43 Å, La–Ga 2.8 per nm² at 3.04 Å", "structure": {"cell_A": [[5.92, 0.0, 0.0], [0.0, 5.976, 0.0], [0.0, 0.0, 46.08]], "symbols": "O Cu Ga O O Cu Ga O O Cu Ga O O Cu Ga O O Cu Ga O O Cu Ga O O Cu Ga O O Cu Ga O O Cu Ga O O Cu Ga O O Cu Ga O O Cu Ga O O Cu Ga O O Cu Ga O O Cu Ga O O Cu Ga O O Cu Ga O O Cu Ga O La S La S La S La S La S La S La S La S", "substrate_atoms": 72, "positions_from_the_learned_potential_A": [[5.92, 1.85, 7.05], [0.0, 0.08, 7.62], [1.48, 2.86, 7.63], [2.96, 4.23, 8.0], [1.48, 2.61, 9.55], [1.48, 0.84, 10.05], [5.92, 3.85, 9.98], [1.48, 5.04, 10.52], [0.0, 3.35, 11.92], [0.0, 1.58, 12.45], [1.48, 4.57, 12.45], [2.96, 5.78, 12.98], [1.48, 4.09, 14.38], [1.48, 2.31, 14.91], [0.0, 5.3, 14.91], [1.48, 0.54, 15.44], [0.0, 4.82, 16.84], [0.0, 3.04, 17.37], [1.48, 0.06, 17.37], [2.96, 1.27, 17.89], [1.48, 5.55, 19.29], [1.48, 3.78, 19.82], [0.0, 0.79, 19.82], [1.48, 2.0, 20.35], [0.0, 0.31, 21.75], [0.0, 4.51, 22.28], [1.48, 1.52, 22.28], [2.96, 2.73, 22.84], [1.48, 1.03, 24.24], [1.48, 5.23, 24.76], [0.0, 2.23, 24.73], [1.48, 3.43, 25.27], [5.89, 1.79, 26.76], [5.9, 5.91, 27.1], [1.48, 2.99, 27.16], [2.9, 4.15, 27.84], [2.96, 1.85, 7.05], [2.96, 0.08, 7.62], [4.44, 2.86, 7.63], [0.0, 4.23, 8.0], [4.44, 2.61, 9.55], [4.44, 0.84, 10.05], [2.96, 3.85, 9.98], [4.44, 5.04, 10.52], [2.96, 3.35, 11.92], [2.96, 1.58, 12.45], [4.44, 4.57, 12.45], [5.92, 5.78, 12.98], [4.44, 4.09, 14.38], [4.44, 2.31, 14.91], [2.96, 5.3, 14.91], [4.44, 0.54, 15.44], [2.96, 4.82, 16.84], [2.96, 3.04, 17.37], [4.44, 0.06, 17.37], [5.92, 1.27, 17.89], [4.44, 5.55, 19.29], [4.44, 3.78, 19.82], [2.96, 0.79, 19.82], [4.44, 2.0, 20.35], [2.96, 0.31, 21.75], [2.96, 4.51, 22.28], [4.44, 1.52, 22.28], [0.0, 2.73, 22.84], [4.44, 1.05, 24.24], [4.44, 5.26, 24.74], [2.96, 2.23, 24.73], [4.44, 3.47, 25.24], [3.0, 1.8, 26.76], [2.98, 5.92, 27.09], [4.44, 3.2, 27.1], [0.06, 4.15, 27.84], [1.49, 2.13, 38.79], [1.49, 5.12, 39.03], [1.49, 5.12, 36.01], [1.49, 2.13, 36.0], [1.49, 2.13, 33.11], [1.48, 5.11, 32.96], [1.49, 5.0, 29.92], [1.49, 2.02, 30.08], [4.45, 5.12, 38.79], [4.45, 2.13, 39.03], [4.45, 2.13, 36.01], [4.45, 5.12, 36.0], [4.45, 5.12, 33.18], [4.45, 2.14, 33.07], [4.45, 2.15, 30.28], [4.44, 5.2, 30.35]], "relaxed_positions_A": [[5.92, 1.85, 7.05], [0.0, 0.08, 7.62], [1.48, 2.86, 7.63], [2.96, 4.23, 8.0], [1.48, 2.61, 9.55], [1.48, 0.84, 10.05], [5.92, 3.85, 9.98], [1.48, 5.04, 10.52], [0.0, 3.35, 11.92], [0.0, 1.58, 12.45], [1.48, 4.57, 12.45], [2.96, 5.78, 12.98], [1.48, 4.09, 14.38], [1.48, 2.31, 14.91], [0.0, 5.3, 14.91], [1.48, 0.54, 15.44], [0.0, 4.82, 16.84], [0.0, 3.04, 17.37], [1.48, 0.06, 17.37], [2.96, 1.27, 17.89], [1.48, 5.55, 19.29], [1.48, 3.78, 19.82], [0.0, 0.79, 19.82], [1.48, 2.0, 20.35], [0.0, 0.31, 21.75], [0.0, 4.51, 22.28], [1.48, 1.52, 22.28], [2.98, 2.74, 22.8], [1.48, 1.08, 24.18], [1.48, 5.28, 24.64], [-0.03, 2.27, 24.74], [1.48, 3.52, 25.14], [6.01, 1.77, 26.63], [6.04, 5.95, 27.05], [1.48, 3.07, 26.99], [2.8, 4.24, 27.77], [2.96, 1.85, 7.05], [2.96, 0.08, 7.62], [4.44, 2.86, 7.63], [0.0, 4.23, 8.0], [4.44, 2.61, 9.55], [4.44, 0.84, 10.05], [2.96, 3.85, 9.98], [4.44, 5.04, 10.52], [2.96, 3.35, 11.92], [2.96, 1.58, 12.45], [4.44, 4.57, 12.45], [5.92, 5.78, 12.98], [4.44, 4.09, 14.38], [4.44, 2.31, 14.91], [2.96, 5.3, 14.91], [4.44, 0.54, 15.44], [2.96, 4.82, 16.84], [2.96, 3.04, 17.37], [4.44, 0.06, 17.37], [5.92, 1.27, 17.89], [4.44, 5.55, 19.29], [4.44, 3.78, 19.82], [2.96, 0.79, 19.82], [4.44, 2.0, 20.35], [2.96, 0.31, 21.75], [2.96, 4.51, 22.28], [4.44, 1.52, 22.28], [-0.02, 2.74, 22.8], [4.44, 1.03, 24.21], [4.44, 5.23, 24.78], [2.99, 2.27, 24.74], [4.44, 3.47, 25.36], [2.87, 1.77, 26.63], [2.84, 5.95, 27.05], [4.44, 2.93, 27.52], [0.16, 4.24, 27.77], [1.48, 1.89, 38.96], [1.48, 4.88, 39.21], [1.48, 4.88, 36.19], [1.48, 1.89, 36.17], [1.48, 1.88, 33.31], [1.48, 4.86, 33.11], [1.48, 4.78, 29.73], [1.48, 1.79, 30.32], [4.44, 4.88, 38.96], [4.44, 1.89, 39.21], [4.44, 1.89, 36.19], [4.44, 4.88, 36.17], [4.44, 4.86, 33.33], [4.44, 1.89, 33.23], [4.45, 1.72, 30.32], [4.44, 4.8, 30.5]], "largest_force_eV_per_A": 0.068}, "notes_on_the_results": {"known_limit": "Against measurements of liquid metals on crystals with a gap, this method's works of separation did worse than predicting no change. They are those of ideal, clean faces, and can be many times the measured ones, above all on diamond, SiC and nitrides. Our DFT code often warns that a k-mesh, which is shifted off Γ, lacks the crystal's symmetry. For 107 bulk crystals with that warning, the HSE06 gaps were within 0.1 eV of VASP's. Its effect on the slabs is untested. "}, "run_times": ["structure search with the learned potential PET-MAD and D3 (88 atoms): 158 s on 16 vCPUs (AMD EPYC).", "r²SCAN+rVV10 potentials and edges of a bulk crystal in our DFT code (4 atoms): 4 s on 16 vCPUs (AMD EPYC).", "HSE06 band edges of a bulk crystal in our DFT code (4 atoms): 13 s on 16 vCPUs (Intel Xeon).", "r²SCAN+rVV10 relaxation of a slab in our DFT code, 3 runs (16 to 88 atoms): 33 to 756 s each on 16 vCPUs (Intel Xeon).", "r²SCAN+rVV10 single point of a slab in our DFT code, 3 runs (16 to 88 atoms): 21 to 173 s each on 16 vCPUs (AMD EPYC, Intel Xeon)."]}